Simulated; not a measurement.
{"series": "On amorphous HfF₄, one Hf atom takes one CO after another", "what_changes": "their number", "about": "These values are gathered from the members' own records, and the series may have further members that aren't given here. A pair of members is compared in the methods that have both. The methods disagree on it if two put it in opposite orders, each by more than any stated margin, and it's otherwise too close to tell if one is within that margin. Signs are counted likewise. A percentage is null where the mean size is within the margin. Agreement between methods doesn't show that they're right.", "quantities": [{"quantity": "the energy to take up the last ligand, in eV", "methods_and_checks": ["A model of a step in thermal atomic layer etching. Materials and reagents are varied systematically, so this pair needn't be a known or workable etch. Each value is the energy of its equation's right side less the left, so a large positive one is a very unfavourable step. What isn't in square brackets is a gas. Each gas is the one written molecule, though some would condense or form dimers, as those of Al and Ga do strongly. Plane-wave PAW DFT, with no zero-point terms. Learned potentials proposed the structures, r²SCAN+rVV10 converged them, and any other method is a single point on those. RPBE has no dispersion term, so can put a state that dispersion binds, as it does a large adsorbed molecule, far too high. This sort of step hasn't been checked against measurements on surfaces. With two or more ligands on the atom, one search alone can miss a far lower form. "], "members": [{"member": "1", "note": "[surface] + CO → [Hf with 1 CO]. Its own record lists a doubt.", "r²SCAN+rVV10": -0.57, "HSE06-D3(BJ)": -0.47, "rev-vdW-DF2": -0.43, "RPBE": 0.01, "ωB97M-V": -0.48}, {"member": "2", "note": "[Hf with 1 CO] + CO → [Hf with 2 CO]. By a learned potential, the surface with 2 CO on its Hf atom is metastable by about 0.3 eV. Its own record lists a doubt.", "r²SCAN+rVV10": -0.14, "HSE06-D3(BJ)": 0.02, "rev-vdW-DF2": 0.01, "RPBE": 0.61, "ωB97M-V": -0.05}], "agreement": {"margin": 0.03, "all methods but RPBE": {"on_each_member's_sign": {"agree": 1, "disagree": 0, "too_close_to_tell": 1}, "on_each_pair's_order": {"agree": 1, "disagree": 0}}, "all methods": {"on_each_member's_sign": {"agree": 0, "disagree": 1, "too_close_to_tell": 1}, "on_each_pair's_order": {"agree": 1, "disagree": 0}}, "HSE06-D3(BJ) against r²SCAN+rVV10": {"on_each_member's_sign": {"agree": 1, "disagree": 0, "too_close_to_tell": 1}, "on_each_pair's_order": {"agree": 1, "disagree": 0}, "mean_difference": 0.13, "mean_absolute_difference_as_percent_of_the_mean_size": 36.6, "mean_absolute_difference_in_changes_between_members_as_percent_of_their_mean_size": 14.0}, "rev-vdW-DF2 against r²SCAN+rVV10": {"on_each_member's_sign": {"agree": 1, "disagree": 0, "too_close_to_tell": 1}, "on_each_pair's_order": {"agree": 1, "disagree": 0}, "mean_difference": 0.145, "mean_absolute_difference_as_percent_of_the_mean_size": 40.8, "mean_absolute_difference_in_changes_between_members_as_percent_of_their_mean_size": 2.3}, "ωB97M-V against r²SCAN+rVV10": {"on_each_member's_sign": {"agree": 2, "disagree": 0}, "on_each_pair's_order": {"agree": 1, "disagree": 0}, "mean_difference": 0.09, "mean_absolute_difference_as_percent_of_the_mean_size": 25.4, "mean_absolute_difference_in_changes_between_members_as_percent_of_their_mean_size": 0.0}, "RPBE against r²SCAN+rVV10": {"on_each_member's_sign": {"agree": 0, "disagree": 1, "too_close_to_tell": 1}, "on_each_pair's_order": {"agree": 1, "disagree": 0}, "mean_difference": 0.665, "mean_absolute_difference_as_percent_of_the_mean_size": 187.3, "mean_absolute_difference_in_changes_between_members_as_percent_of_their_mean_size": 39.5}}}, {"quantity": "the energy for the atom to leave with its ligands, in eV", "methods_and_checks": ["A model of a step in thermal atomic layer etching. Materials and reagents are varied systematically, so this pair needn't be a known or workable etch. Each value is the energy of its equation's right side less the left, so a large positive one is a very unfavourable step. What isn't in square brackets is a gas. Each gas is the one written molecule, though some would condense or form dimers, as those of Al and Ga do strongly. Plane-wave PAW DFT, with no zero-point terms. Learned potentials proposed the structures, r²SCAN+rVV10 converged them, and any other method is a single point on those. RPBE has no dispersion term, so can put a state that dispersion binds, as it does a large adsorbed molecule, far too high. This sort of step hasn't been checked against measurements on surfaces. With two or more ligands on the atom, one search alone can miss a far lower form. "], "members": [{"member": "1", "note": "[Hf with 1 CO] → [vacancy] + HfF₄(CO). Its own record lists a doubt.", "r²SCAN+rVV10": 3.2, "HSE06-D3(BJ)": 2.89, "rev-vdW-DF2": 2.37, "ωB97M-V": 3.22}, {"member": "2", "note": "[Hf with 2 CO] → [vacancy] + HfF₄(CO)₂. By a learned potential, the surface with 2 CO on its Hf atom is metastable by about 0.3 eV. Its own record lists a doubt.", "r²SCAN+rVV10": 3.04, "HSE06-D3(BJ)": 2.63, "rev-vdW-DF2": 2.14, "RPBE": -0.06, "ωB97M-V": 3.02}]}, {"quantity": "the energy of the whole removal from this site, in eV", "methods_and_checks": ["A model of a step in thermal atomic layer etching. Materials and reagents are varied systematically, so this pair needn't be a known or workable etch. Each value is the energy of its equation's right side less the left, so a large positive one is a very unfavourable step. What isn't in square brackets is a gas. Each gas is the one written molecule, though some would condense or form dimers, as those of Al and Ga do strongly. Plane-wave PAW DFT, with no zero-point terms. Learned potentials proposed the structures, r²SCAN+rVV10 converged them, and any other method is a single point on those. RPBE has no dispersion term, so can put a state that dispersion binds, as it does a large adsorbed molecule, far too high. This sort of step hasn't been checked against measurements on surfaces. With two or more ligands on the atom, one search alone can miss a far lower form. "], "members": [{"member": "1", "note": "[surface] + CO → [vacancy] + HfF₄(CO). Its own record lists a doubt.", "r²SCAN+rVV10": 2.63, "HSE06-D3(BJ)": 2.41, "rev-vdW-DF2": 1.94, "RPBE": 0.6, "ωB97M-V": 2.74}, {"member": "2", "note": "[surface] + 2 CO → [vacancy] + HfF₄(CO)₂. Its own record lists a doubt.", "r²SCAN+rVV10": 2.34, "HSE06-D3(BJ)": 2.18, "rev-vdW-DF2": 1.73, "ωB97M-V": 2.49}]}]}